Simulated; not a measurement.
{"material": "P2₁/c Ca₃WO₆(001) on Pmc2₁ AlGaN₂(010) [wurtzite (10-10)]", "family": "junctions of semiconductors and insulators", "design": {"substrate": "AlGaN2", "film": "Ca3WO6", "fit": 1}, "method": "One abrupt interface between two stoichiometric slabs in vacuum, at 0 K, with the film strained to the substrate. Indices are on the axes of each space group's standard setting. Each crystal was relaxed beforehand in r²SCAN+rVV10 in VASP. The learned potential PET-MAD ranked its faces and endings, and with D3 chose the arrangement, and but for magnetic metals and some other magnets set the film's thinning and inner displacements and each slab's far face, which DFT holds as they are. r²SCAN+rVV10 in our DFT code (PAW, 480 eV, dipole correction) relaxed up to 6 Å on each side of the interface, and the same atoms of each slab alone, for up to three pairs of endings. The values are those of the pair with the highest work of separation less the cost of its two cuts, which is the potential's less what the bare slabs gain in DFT. Band edges are those of the unstrained bulk crystals in HSE06, plus any spin–orbit shift from r²SCAN in VASP, lined up by the atoms' potentials in each slab's middle, and followed to the interface along any field there.", "check_against_measurements": {"summary": "The valence offsets were compared with published measurements on 103 pairs, whatever face was measured, and the conduction offsets on 40, many of them derived from measured gaps. They were 0.91 and 0.93 eV off (root mean square). Half of the valence offsets were within 0.38 eV, but 19 missed by over 1 eV, and the worst by 3.9 eV. Sorted afterwards, those with a face that is said to be made neutral by a partly filled plane, or with a warning of a field, did no better than predicting no change, and those with a gap of over 6 eV were about 1.2 eV off. The work and the dipole are unchecked. About a fifth of the library was added after this comparison: most of its magnets, ordered alloys and semimetals, every crystal of over 24 atoms, and those with Pr, Nd or a noble gas.", "properties": {"valence offset": {"bar": "missed, with a mean error in a change of 0.92 eV, against a bar of 0.35 and 1.76 for predicting no change", "least_change_taken_as_resolved": "0.95 eV"}, "conduction offset": {"bar": "missed, with a mean error in a change of 0.70 eV, against a bar of 0.35 and 1.42 for predicting no change", "least_change_taken_as_resolved": "0.95 eV"}}}, "warnings": ["Under this face, AlGaN₂'s ordered cell has planes with unlike shares of Ga and Al, where a random alloy's are alike. So its bare levels and the values belong to this ordering and ending, and needn't be the alloy's.", "AlGaN₂ is a small ordered cell, which stands for a crystal whose mixed atoms are usually disordered. Its gap and band edges may differ from a random one's by a few tenths of an eV.", "Nothing tests how far the two crystals would react in time, or whether this interface could be grown. Other faces, endings or oxygen contents can give very different values."], "caution": "Some of these results are doubtful; see the notes after them.", "substrate": {"formula": "AlGaN2", "space_group": "Pmc2_1", "lattice_lengths_A": [3.141, 5.435, 5.088], "face": "(010)", "cells_in_the_ending": 1, "outer_planes_before_relaxing": "GaN, AlN at 0.9 Å, AlN at 2.7 Å", "on_the_relaxed_bare_face": "each element's outermost atom lies at a depth of 0.0 Å for N, 0.2 Å for Ga and 0.8 Å for Al", "hse06_gap_eV": 4.39, "r2scan_rvv10_gap_without_spin_orbit_coupling_eV": 3.55, "spin_orbit_coupling_included": true, "bare_ionisation_energy_eV": 6.84, "bare_electron_affinity_eV": 2.45}, "film": {"formula": "Ca3WO6", "space_group": "P2_1/c", "lattice_lengths_A": [5.518, 5.811, 9.664], "face": "(001)", "cells_in_the_ending": 1, "outer_planes_before_relaxing": "Ca₂O, O at 0.4 Å, O₂ at 1.7 Å, CaW at 2.2 Å", "on_the_relaxed_bare_face": "each element's outermost atom lies at a depth of 0.0 Å for O, 0.3 Å for Ca and 2.1 Å for W", "note": "The lattice lengths are the unstrained crystal's, and the bare levels the strained film's.", "hse06_gap_eV": 4.62, "r2scan_rvv10_gap_without_spin_orbit_coupling_eV": 3.63, "spin_orbit_coupling_included": true, "bare_ionisation_energy_eV": 6.07, "bare_electron_affinity_eV": 1.45}, "fit": "2 cells of Ca₃WO₆(001) on 4 of AlGaN₂(010), with [010] along [10-1], in 63.9 Å² and 228 atoms; the film is strained by +4.0% and −4.2% in the plane and +0.3% along its normal", "values": {"valence_offset_eV": -1.52, "conduction_offset_eV": -1.29, "work_of_separation_J_per_m2": 1.57, "shortest_distance_across_A": 1.88, "interface_dipole_eV": -2.29, "alignment": "staggered (type II), with the lower conduction edge in Ca₃WO₆ and the higher valence edge in AlGaN₂"}, "standard_errors": {}, "definitions": {"valence_offset_eV": "The film's valence edge less the substrate's.", "conduction_offset_eV": "The film's conduction edge less the substrate's.", "work_of_separation_J_per_m2": "The energy to part the interface into two relaxed slabs, with the film still strained.", "shortest_distance_across_A": "The shortest distance between an atom of the substrate and one of the film.", "interface_dipole_eV": "How far joining raises the film's levels against the substrate's, from where a common vacuum level puts them."}, "search": ["the learned potential PET-MAD, with D3's dispersion, relaxed 32 placings of 2 pairs of endings, and has a work of separation of 1.63 J/m² for this one", "AlGaN₂ ends, before relaxing and in one cell of its face, in GaN, AlN at 0.9 Å, AlN at 2.7 Å", "Ca₃WO₆ ends, before relaxing and in one cell of its face, in Ca₂O, O at 0.4 Å, O₂ at 1.7 Å, CaW at 2.2 Å", "AlGaN₂'s indices are on its ordered cell's axes, and its (010) is the (10-10) face of its parent wurtzite"], "other_endings": ["in the same DFT with Ca₃WO₆ ending in O₂, CaW at 0.6 Å, O₂ at 1.1 Å, Ca₂O at 2.5 Å, which ranks 0.11 J/m² behind: valence offset −0.90 eV, conduction offset −0.67 eV, dipole −0.62 eV and work of separation 1.43 J/m², with a bare ionisation energy of 7.12 eV for Ca₃WO₆ and O–Ga nearest across (its joined cell's furthest atom, of O, moved 1.23 Å; less sure, for a rearranged joined cell)"], "bonding": "shortest distance across 1.88 Å (O–Ga, the film's atom first); contacts within 1.17 times their covalent radii and 0.7 Å of both atoms' shortest: O–Ga 4.7 per nm² at 1.88–2.00 Å, Ca–N 7.8 per nm² at 2.36–2.82 Å, Ca–Ga 1.6 per nm² at 2.91 Å, Ca–Al 3.1 per nm² at 2.96–3.04 Å", "structure": {"cell_A": [[3.141, 5.088, 0.0], [-9.424, 5.088, 0.0], [0.0, 0.0, 53.76]], "symbols": "Ga N Al N N Al N Ga Ga N Al N N Al N Ga Ga N Al N N Al N Ga Ga N Al N N Al N Ga Ga N Al N N Al N Ga Ga N Al N N Al N Ga Ga N Al N N Al N Ga Ga N Al N N Al N Ga Ga N Al N N Al N Ga Ga N Al N N Al N Ga Ga N Al N N Al N Ga Ga N Al N N Al N Ga Ga N Al N N Al N Ga Ga N Al N N Al N Ga Ga N Al N N Al N Ga Ga N Al N N Al N Ga O O Ca W O O O Ca Ca O O O Ca W O O O Ca Ca O O O Ca W O O O Ca Ca O O O Ca W O O O Ca Ca O O O Ca W O O O Ca Ca O O O Ca W O O O Ca Ca O O O Ca W O O O Ca Ca O O O Ca W O O O Ca Ca O O O Ca W O O O Ca Ca O O O Ca W O O O Ca Ca O", "substrate_atoms": 128, "positions_from_the_learned_potential_A": [[-6.28, 5.26, 6.83], [-6.28, 7.05, 6.62], [-4.71, 7.62, 7.38], [-7.85, 4.42, 7.49], [-4.71, 6.98, 9.22], [-4.71, 5.1, 9.31], [-6.28, 9.59, 10.13], [-6.28, 7.62, 10.15], [-6.28, 5.09, 11.99], [-6.28, 7.05, 12.02], [-4.71, 7.63, 12.89], [-7.85, 4.43, 12.93], [-4.71, 6.98, 14.66], [-4.71, 5.09, 14.69], [-6.28, 9.6, 15.56], [-6.28, 7.63, 15.59], [-6.28, 5.09, 17.42], [-6.28, 7.05, 17.45], [-4.71, 7.63, 18.33], [-7.85, 4.43, 18.36], [-4.71, 6.98, 20.09], [-4.71, 5.09, 20.13], [-6.28, 9.6, 21.0], [-6.28, 7.63, 21.03], [-6.29, 5.08, 22.87], [-6.31, 7.04, 22.87], [-4.75, 7.65, 23.68], [-7.86, 4.45, 23.82], [-4.74, 6.93, 25.41], [-4.71, 5.06, 25.66], [-6.36, 9.6, 26.39], [-6.14, 7.72, 26.49], [-3.14, 5.26, 6.83], [-3.14, 7.05, 6.62], [-1.57, 7.62, 7.38], [-4.71, 4.42, 7.49], [-1.57, 6.98, 9.22], [-1.57, 5.1, 9.31], [-6.28, 4.5, 10.13], [-3.14, 7.62, 10.15], [-3.14, 5.09, 11.99], [-3.14, 7.05, 12.02], [-4.71, 2.54, 12.89], [-4.71, 4.43, 12.93], [-1.57, 6.98, 14.66], [-1.57, 5.09, 14.69], [-6.28, 4.51, 15.56], [-3.14, 7.63, 15.59], [-3.14, 5.09, 17.42], [-3.14, 7.05, 17.45], [-4.71, 2.54, 18.33], [-4.71, 4.43, 18.36], [-1.57, 6.98, 20.09], [-1.57, 5.09, 20.13], [-6.28, 4.51, 21.0], [-3.14, 7.63, 21.03], [-3.16, 5.09, 22.86], [-3.14, 7.06, 22.88], [-4.67, 2.56, 23.67], [-4.72, 4.43, 23.81], [-1.53, 6.97, 25.45], [-1.56, 5.08, 25.52], [-6.31, 4.4, 26.45], [-3.15, 7.72, 25.91], [-0.0, 0.17, 6.83], [0.0, 1.96, 6.62], [-7.85, 7.62, 7.38], [1.57, 4.42, 7.49], [-7.85, 6.98, 9.22], [-7.85, 5.1, 9.31], [-0.0, 4.5, 10.13], [-0.0, 2.53, 10.15], [-0.0, 0.0, 11.99], [0.0, 1.96, 12.02], [1.57, 2.54, 12.89], [1.57, 4.43, 12.93], [-7.85, 6.98, 14.66], [-7.85, 5.09, 14.69], [0.0, 4.51, 15.56], [0.0, 2.55, 15.59], [-0.0, 0.0, 17.42], [0.0, 1.96, 17.45], [1.57, 2.54, 18.33], [1.57, 4.43, 18.36], [-7.85, 6.98, 20.09], [-7.85, 5.09, 20.13], [0.0, 4.51, 21.0], [0.0, 2.55, 21.03], [-9.42, 5.09, 22.87], [0.01, 1.96, 22.91], [-7.84, 7.63, 23.82], [1.56, 4.43, 23.76], [-7.82, 7.0, 25.68], [-7.9, 5.1, 25.67], [-0.01, 4.66, 26.44], [0.01, 2.76, 26.45], [-0.0, 5.26, 6.83], [-3.14, 1.96, 6.62], [-1.57, 2.53, 7.38], [-1.57, 4.42, 7.49], [-1.57, 1.89, 9.22], [1.57, 5.1, 9.31], [-3.14, 4.5, 10.13], [-3.14, 2.53, 10.15], [-0.0, 5.09, 11.99], [-3.14, 1.96, 12.02], [-1.57, 2.54, 12.89], [-1.57, 4.43, 12.93], [-1.57, 1.89, 14.66], [1.57, 5.09, 14.69], [-3.14, 4.51, 15.56], [-3.14, 2.55, 15.59], [-0.0, 5.09, 17.42], [-3.14, 1.96, 17.45], [-1.57, 2.54, 18.33], [-1.57, 4.43, 18.36], [-1.57, 1.89, 20.09], [1.57, 5.09, 20.13], [-3.14, 4.51, 21.0], [-3.14, 2.55, 21.03], [0.0, 5.07, 22.84], [-3.11, 1.95, 22.87], [-1.56, 2.55, 23.77], [-1.58, 4.44, 23.75], [-1.55, 1.94, 25.58], [1.56, 5.11, 25.52], [-3.1, 4.51, 26.43], [-3.17, 2.6, 26.42], [-2.39, 3.05, 46.66], [-0.24, 5.64, 47.14], [-0.12, 3.37, 46.6], [-0.71, 7.11, 46.22], [-0.09, 1.12, 46.11], [2.22, 3.75, 45.86], [-3.28, 1.85, 44.5], [1.55, 5.41, 44.44], [-2.65, 4.38, 44.48], [-0.37, 3.9, 44.28], [-0.04, 1.51, 43.08], [1.86, 3.49, 42.81], [-0.81, 7.17, 42.36], [-0.04, 3.33, 42.47], [-1.92, 3.18, 42.08], [0.02, 5.14, 41.84], [0.31, 2.72, 40.65], [-2.14, 4.9, 40.51], [-1.53, 1.19, 40.4], [-6.25, 9.72, 40.26], [-2.39, 3.04, 39.01], [0.02, 5.52, 38.87], [-0.06, 3.33, 38.46], [-0.84, 7.15, 38.46], [-0.15, 1.14, 38.04], [-7.15, 8.71, 37.9], [-3.29, 2.03, 36.66], [1.42, 5.47, 36.51], [-7.4, 6.85, 36.4], [-0.42, 3.94, 36.26], [-0.13, 1.52, 35.08], [1.81, 3.48, 34.84], [-0.87, 7.16, 34.46], [-0.08, 3.34, 34.46], [-1.97, 3.2, 34.09], [-0.02, 5.16, 33.85], [0.23, 2.75, 32.68], [-2.21, 4.93, 32.53], [-1.7, 1.25, 32.4], [-6.43, 9.74, 32.48], [-2.47, 3.21, 30.79], [-0.19, 5.53, 30.38], [-0.08, 3.3, 30.54], [-4.04, 2.21, 30.19], [-0.49, 1.12, 30.5], [2.14, 3.56, 30.22], [-3.27, 2.27, 28.38], [1.76, 5.63, 28.43], [-7.56, 6.84, 28.88], [-0.22, 2.58, 28.3], [-7.1, 5.6, 46.66], [-4.95, 8.19, 47.14], [-4.83, 5.91, 46.6], [-5.42, 9.65, 46.22], [-4.8, 3.66, 46.11], [-2.5, 6.29, 45.86], [-7.99, 4.39, 44.5], [-3.16, 7.95, 44.44], [-7.36, 6.92, 44.48], [-5.09, 6.45, 44.28], [-4.75, 4.05, 43.08], [-2.85, 6.03, 42.81], [-5.52, 9.72, 42.36], [-4.75, 5.88, 42.47], [-6.64, 5.72, 42.08], [-4.69, 7.68, 41.84], [-4.41, 5.26, 40.65], [-6.85, 7.44, 40.51], [-6.25, 3.74, 40.4], [-1.54, 7.18, 40.26], [-7.1, 5.59, 39.01], [-4.69, 8.06, 38.87], [-4.77, 5.87, 38.46], [-5.56, 9.69, 38.46], [-4.86, 3.69, 38.04], [-2.44, 6.16, 37.9], [-8.0, 4.57, 36.66], [-3.3, 8.01, 36.51], [-2.69, 4.3, 36.4], [-5.14, 6.48, 36.26], [-4.84, 4.06, 35.08], [-2.91, 6.02, 34.84], [-5.58, 9.7, 34.46], [-4.79, 5.88, 34.46], [-6.68, 5.74, 34.09], [-4.74, 7.7, 33.85], [-4.44, 5.32, 32.62], [-6.91, 7.44, 32.56], [-6.21, 3.77, 32.35], [-1.44, 7.15, 32.07], [-7.2, 5.63, 31.09], [-4.76, 8.12, 30.98], [-4.76, 5.98, 30.27], [-5.75, 9.73, 30.71], [-5.03, 3.8, 30.0], [-2.55, 6.42, 29.57], [-8.45, 4.83, 28.91], [-3.69, 8.42, 28.68], [-1.95, 4.44, 28.47], [-5.5, 7.02, 28.17]], "relaxed_positions_A": [[-6.28, 5.26, 6.83], [-6.28, 7.05, 6.62], [-4.71, 7.62, 7.38], [-7.85, 4.42, 7.49], [-4.71, 6.98, 9.22], [-4.71, 5.1, 9.31], [-6.28, 9.59, 10.13], [-6.28, 7.62, 10.15], [-6.28, 5.09, 11.99], [-6.28, 7.05, 12.02], [-4.71, 7.63, 12.89], [-7.85, 4.43, 12.93], [-4.71, 6.98, 14.66], [-4.71, 5.09, 14.69], [-6.28, 9.6, 15.56], [-6.28, 7.63, 15.59], [-6.28, 5.09, 17.42], [-6.28, 7.05, 17.45], [-4.71, 7.63, 18.33], [-7.85, 4.43, 18.36], [-4.71, 6.98, 20.09], [-4.71, 5.09, 20.13], [-6.28, 9.6, 21.0], [-6.28, 7.63, 21.03], [-6.29, 5.08, 22.88], [-6.31, 7.04, 22.88], [-4.75, 7.64, 23.68], [-7.86, 4.45, 23.82], [-4.74, 6.92, 25.41], [-4.71, 5.05, 25.67], [-6.36, 9.6, 26.4], [-6.14, 7.72, 26.48], [-3.14, 5.26, 6.83], [-3.14, 7.05, 6.62], [-1.57, 7.62, 7.38], [-4.71, 4.42, 7.49], [-1.57, 6.98, 9.22], [-1.57, 5.1, 9.31], [-6.28, 4.5, 10.13], [-3.14, 7.62, 10.15], [-3.14, 5.09, 11.99], [-3.14, 7.05, 12.02], [-4.71, 2.54, 12.89], [-4.71, 4.43, 12.93], [-1.57, 6.98, 14.66], [-1.57, 5.09, 14.69], [-6.28, 4.51, 15.56], [-3.14, 7.63, 15.59], [-3.14, 5.09, 17.42], [-3.14, 7.05, 17.45], [-4.71, 2.54, 18.33], [-4.71, 4.43, 18.36], [-1.57, 6.98, 20.09], [-1.57, 5.09, 20.13], [-6.28, 4.51, 21.0], [-3.14, 7.63, 21.03], [-3.15, 5.09, 22.86], [-3.14, 7.06, 22.88], [-4.67, 2.56, 23.68], [-4.71, 4.43, 23.81], [-1.53, 6.97, 25.46], [-1.56, 5.08, 25.53], [-6.31, 4.39, 26.46], [-3.15, 7.72, 25.92], [-0.0, 0.17, 6.83], [0.0, 1.96, 6.62], [-7.85, 7.62, 7.38], [1.57, 4.42, 7.49], [-7.85, 6.98, 9.22], [-7.85, 5.1, 9.31], [-0.0, 4.5, 10.13], [-0.0, 2.53, 10.15], [0.0, 0.0, 11.99], [0.0, 1.96, 12.02], [1.57, 2.54, 12.89], [1.57, 4.43, 12.93], [-7.85, 6.98, 14.66], [-7.85, 5.09, 14.69], [0.0, 4.51, 15.56], [0.0, 2.55, 15.59], [0.0, 0.0, 17.42], [0.0, 1.96, 17.45], [1.57, 2.54, 18.33], [1.57, 4.43, 18.36], [-7.85, 6.98, 20.09], [-7.85, 5.09, 20.13], [0.0, 4.51, 21.0], [0.0, 2.55, 21.03], [-9.42, 5.09, 22.87], [0.01, 1.96, 22.92], [-7.85, 7.62, 23.82], [1.56, 4.43, 23.77], [-7.82, 7.0, 25.68], [-7.9, 5.09, 25.67], [-0.01, 4.66, 26.45], [0.01, 2.75, 26.46], [-0.0, 5.26, 6.83], [-3.14, 1.96, 6.62], [-1.57, 2.53, 7.38], [-1.57, 4.42, 7.49], [-1.57, 1.89, 9.22], [1.57, 5.1, 9.31], [-3.14, 4.5, 10.13], [-3.14, 2.53, 10.15], [0.0, 5.09, 11.99], [-3.14, 1.96, 12.02], [-1.57, 2.54, 12.89], [-1.57, 4.43, 12.93], [-1.57, 1.89, 14.66], [1.57, 5.09, 14.69], [-3.14, 4.51, 15.56], [-3.14, 2.55, 15.59], [0.0, 5.09, 17.42], [-3.14, 1.96, 17.45], [-1.57, 2.54, 18.33], [-1.57, 4.43, 18.36], [-1.57, 1.89, 20.09], [1.57, 5.09, 20.13], [-3.14, 4.51, 21.0], [-3.14, 2.55, 21.03], [0.0, 5.07, 22.84], [-3.11, 1.95, 22.87], [-1.56, 2.55, 23.78], [-1.57, 4.44, 23.76], [-1.56, 1.93, 25.59], [1.56, 5.1, 25.53], [-3.1, 4.52, 26.44], [-3.17, 2.61, 26.43], [-2.39, 3.05, 46.67], [-0.23, 5.63, 47.15], [-0.12, 3.36, 46.61], [-0.71, 7.1, 46.23], [-0.09, 1.11, 46.12], [2.22, 3.74, 45.87], [-3.28, 1.84, 44.51], [1.56, 5.4, 44.45], [-2.64, 4.37, 44.49], [-0.37, 3.89, 44.29], [-0.04, 1.5, 43.09], [1.86, 3.48, 42.82], [-0.81, 7.16, 42.37], [-0.04, 3.32, 42.48], [-1.92, 3.17, 42.09], [0.02, 5.13, 41.85], [0.31, 2.71, 40.66], [-2.14, 4.89, 40.52], [-1.53, 1.18, 40.41], [-6.25, 9.71, 40.27], [-2.39, 3.03, 39.02], [0.02, 5.51, 38.88], [-0.06, 3.32, 38.47], [-0.84, 7.14, 38.47], [-0.15, 1.14, 38.06], [-7.15, 8.7, 37.91], [-3.29, 2.02, 36.67], [1.42, 5.46, 36.52], [-7.4, 6.84, 36.41], [-0.42, 3.93, 36.27], [-0.13, 1.51, 35.09], [1.81, 3.47, 34.85], [-0.86, 7.15, 34.47], [-0.08, 3.33, 34.47], [-1.96, 3.19, 34.1], [-0.02, 5.15, 33.86], [0.24, 2.73, 32.69], [-2.21, 4.93, 32.54], [-1.7, 1.24, 32.42], [-6.42, 9.73, 32.49], [-2.47, 3.19, 30.82], [-0.19, 5.52, 30.38], [-0.07, 3.28, 30.55], [-4.03, 2.21, 30.21], [-0.51, 1.1, 30.51], [2.15, 3.54, 30.22], [-3.26, 2.28, 28.4], [1.76, 5.62, 28.43], [-7.55, 6.83, 28.87], [-0.22, 2.57, 28.32], [-7.1, 5.59, 46.67], [-4.95, 8.18, 47.15], [-4.83, 5.91, 46.61], [-5.42, 9.65, 46.23], [-4.8, 3.66, 46.12], [-2.49, 6.29, 45.87], [-7.99, 4.38, 44.51], [-3.16, 7.95, 44.45], [-7.36, 6.91, 44.49], [-5.09, 6.44, 44.29], [-4.75, 4.05, 43.09], [-2.85, 6.02, 42.82], [-5.52, 9.71, 42.37], [-4.75, 5.87, 42.48], [-6.63, 5.71, 42.09], [-4.69, 7.67, 41.85], [-4.4, 5.25, 40.66], [-6.85, 7.44, 40.52], [-6.25, 3.73, 40.41], [-1.54, 7.17, 40.27], [-7.1, 5.58, 39.02], [-4.69, 8.05, 38.88], [-4.77, 5.86, 38.47], [-5.56, 9.68, 38.47], [-4.86, 3.68, 38.06], [-2.44, 6.15, 37.91], [-8.0, 4.56, 36.67], [-3.29, 8.0, 36.52], [-2.69, 4.3, 36.41], [-5.14, 6.47, 36.27], [-4.84, 4.06, 35.09], [-2.91, 6.01, 34.85], [-5.58, 9.69, 34.47], [-4.79, 5.88, 34.47], [-6.68, 5.74, 34.1], [-4.73, 7.7, 33.86], [-4.43, 5.31, 32.64], [-6.9, 7.43, 32.58], [-6.2, 3.76, 32.35], [-1.43, 7.14, 32.08], [-7.21, 5.62, 31.09], [-4.75, 8.11, 30.98], [-4.75, 5.98, 30.25], [-5.76, 9.72, 30.71], [-5.04, 3.79, 30.04], [-2.54, 6.42, 29.56], [-8.46, 4.82, 28.92], [-3.69, 8.41, 28.7], [-1.91, 4.45, 28.48], [-5.49, 7.03, 28.17]], "largest_force_eV_per_A": 0.01}, "notes_on_the_results": {"warnings": ["The joined cell has rearranged, moving an atom of O in Ca₃WO₆ by 1.4 Å, and another search could end elsewhere."]}, "run_times": ["structure search with the learned potential PET-MAD and D3 (228 atoms): 725 s on 16 vCPUs (AMD EPYC).", "r²SCAN+rVV10 potentials and edges of a bulk crystal in our DFT code, 2 runs (8 to 20 atoms): 5 to 10 s each on 16 vCPUs (AMD EPYC, Intel Xeon).", "HSE06 band edges of a bulk crystal in our DFT code (8 atoms): 7 s on 16 vCPUs (AMD EPYC).", "HSE06 band edges of a bulk crystal in our DFT code (20 atoms): 14 s on 60 vCPUs (Intel Xeon).", "r²SCAN+rVV10 relaxation of a slab in our DFT code, 5 runs (100 to 228 atoms): 96 to 1,332 s each on 16 vCPUs (AMD EPYC, Intel Xeon).", "r²SCAN+rVV10 single point of a slab in our DFT code, 5 runs (100 to 228 atoms): 37 to 314 s each on 16 vCPUs (AMD EPYC)."]}